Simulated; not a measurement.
{"kind": "a ferroelectric domain wall", "material": "HfO₂", "phase": "the polar orthorhombic phase (Pca2₁), with its long axis a, its polar and spacer layers of oxygen stacked along b, and its polar axis c. Its non-polar parent is taken as the cubic fluorite", "condition": "a bulk crystal strained across its polar axis, by +2% in both directions, with c relaxed, as in a film", "wall": "180° wall on (100), with the tetragonal pattern kept and the polar layers shifted by half a cell", "domains": "B is A under the operation (a,−b,−c) about a cation's site of the cubic fluorite. The tetragonal pattern is the oxygen columns' alternating shift along a.", "route": "As the wall moves, each oxygen stays within its own tetrahedron of cations.", "method": "Plane-wave PAW DFT at 0 K, with no applied field and no zero-point energy, in the DFT code, whose builds are named with the runs below. The main method is r²SCAN+rVV10, on whose forces the structures were relaxed. The periodic cell has 120 sites and two walls, and is 53 Å long. The learned potential PET-MAD proposed some starts and steps.", "no_result": "On relaxing in r²SCAN+rVV10, the domains didn't keep their structure. The wall or the domains' own phase may be unstable, or the wall too thick for this cell.", "run_times": ["r²SCAN+rVV10 relaxation of the unit cell, with starts or steps proposed by the learned potential PET-MAD, and its Berry phases, 2 runs (12 atoms): 73 to 108 s each on 8 vCPUs (AMD EPYC).", "r²SCAN+rVV10 relaxations and elastic bands of a clean wall in the DFT code, with starts or steps proposed by the learned potential PET-MAD and a rough term for long-range fields (120 atoms): 667 s on 16 vCPUs (AMD EPYC).", "r²SCAN relaxation of the unit cell, with starts or steps proposed by the learned potential PET-MAD, and its Berry phases, 2 runs (12 atoms): 61 to 75 s each on 8 vCPUs (AMD EPYC).", "r²SCAN relaxations and elastic bands of a clean wall in the DFT code, with starts or steps proposed by the learned potential PET-MAD and a rough term for long-range fields (120 atoms): 746 s on 16 vCPUs (AMD EPYC).", "PBEsol relaxation of the unit cell, with starts or steps proposed by the learned potential PET-MAD, and its Berry phases, 2 runs (12 atoms): 63 to 92 s each on 8 vCPUs (AMD EPYC).", "PBEsol relaxations and elastic bands of a clean wall in the DFT code, with starts or steps proposed by the learned potential PET-MAD and a rough term for long-range fields (120 atoms): 585 s on 16 vCPUs (AMD EPYC)."]}